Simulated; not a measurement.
{"material": "P4/nmm LaSF(001) on I4/mmm Sr₃Ti₂O₇(001)", "family": "junctions of semiconductors and insulators", "design": {"substrate": "Sr3Ti2O7", "film": "LaSF", "fit": 1}, "method": "One abrupt interface between two stoichiometric slabs in vacuum, at 0 K, with the film strained to the substrate. Indices are on the axes of each space group's standard setting. Each crystal was relaxed beforehand in r²SCAN+rVV10 in VASP. The learned potential PET-MAD ranked its faces and endings, and with D3 chose the arrangement, and but for magnetic metals and some other magnets set the film's thinning and inner displacements and each slab's far face, which DFT holds as they are. r²SCAN+rVV10 in our DFT code (PAW, 480 eV, dipole correction) relaxed up to 6 Å on each side of the interface, and the same atoms of each slab alone, for up to three pairs of endings. The values are those of the pair with the highest work of separation less the cost of its two cuts, which is the potential's less what the bare slabs gain in DFT. Band edges are those of the unstrained bulk crystals in HSE06, plus any spin–orbit shift from r²SCAN in VASP, lined up by the atoms' potentials in each slab's middle, and followed to the interface along any field there.", "check_against_measurements": {"summary": "The valence offsets were compared with published measurements on 103 pairs, whatever face was measured, and the conduction offsets on 40, many of them derived from measured gaps. They were 0.91 and 0.93 eV off (root mean square). Half of the valence offsets were within 0.38 eV, but 19 missed by over 1 eV, and the worst by 3.9 eV. Sorted afterwards, those with a face that is said to be made neutral by a partly filled plane, or with a warning of a field, did no better than predicting no change, and those with a gap of over 6 eV were about 1.2 eV off. The work and the dipole are unchecked. About a fifth of the library was added after this comparison: most of its magnets, ordered alloys and semimetals, every crystal of over 24 atoms, and those with Pr, Nd or a noble gas.", "properties": {"valence offset": {"bar": "missed, with a mean error in a change of 0.92 eV, against a bar of 0.35 and 1.76 for predicting no change", "least_change_taken_as_resolved": "0.95 eV"}, "conduction offset": {"bar": "missed, with a mean error in a change of 0.70 eV, against a bar of 0.35 and 1.42 for predicting no change", "least_change_taken_as_resolved": "0.95 eV"}}}, "known_limit": "Our DFT code often warns that a k-mesh, which is shifted off Γ, lacks the crystal's symmetry. For 107 bulk crystals with that warning, the HSE06 gaps were within 0.1 eV of VASP's. Its effect on the slabs is untested.", "warnings": ["Nothing tests how far the two crystals would react in time, or whether this interface could be grown. Other faces, endings or oxygen contents can give very different values."], "substrate": {"formula": "Sr3Ti2O7", "space_group": "I4/mmm", "lattice_lengths_A": [3.896, 3.896, 20.329], "face": "(001)", "cells_in_the_ending": 1, "outer_planes_before_relaxing": "SrO, TiO₂ at 2.0 Å", "on_the_relaxed_bare_face": "each element's outermost atom lies at a depth of 0.0 Å for O, 0.2 Å for Sr and 1.9 Å for Ti", "hse06_gap_eV": 3.45, "r2scan_rvv10_gap_without_spin_orbit_coupling_eV": 2.35, "spin_orbit_coupling_included": true, "bare_ionisation_energy_eV": 4.76, "bare_electron_affinity_eV": 1.3}, "film": {"formula": "LaSF", "space_group": "P4/nmm", "lattice_lengths_A": [4.039, 4.039, 6.932], "face": "(001)", "cells_in_the_ending": 1, "outer_planes_before_relaxing": "S, La at 0.8 Å, F₂ at 2.4 Å", "on_the_relaxed_bare_face": "each element's outermost atom lies at a depth of 0.0 Å for S, 1.0 Å for La and 2.6 Å for F", "note": "The lattice lengths are the unstrained crystal's, and the bare levels the strained film's.", "hse06_gap_eV": 2.35, "r2scan_rvv10_gap_without_spin_orbit_coupling_eV": 1.82, "spin_orbit_coupling_included": true, "bare_ionisation_energy_eV": 7.1, "bare_electron_affinity_eV": 4.75}, "fit": "1 cell of LaSF(001) on 1 of Sr₃Ti₂O₇(001), with [010] along [010], in 15.2 Å² and 42 atoms; the film is strained by −3.5% and −3.5% in the plane and +3.9% along its normal", "values": {"valence_offset_eV": -0.75, "conduction_offset_eV": -1.85, "work_of_separation_J_per_m2": 0.82, "shortest_distance_across_A": 2.88, "interface_dipole_eV": 1.59, "alignment": "staggered (type II), with the lower conduction edge in LaSF and the higher valence edge in Sr₃Ti₂O₇"}, "standard_errors": {}, "definitions": {"valence_offset_eV": "The film's valence edge less the substrate's.", "conduction_offset_eV": "The film's conduction edge less the substrate's.", "work_of_separation_J_per_m2": "The energy to part the interface into two relaxed slabs, with the film still strained.", "shortest_distance_across_A": "The shortest distance between an atom of the substrate and one of the film.", "interface_dipole_eV": "How far joining raises the film's levels against the substrate's, from where a common vacuum level puts them."}, "search": ["the learned potential PET-MAD, with D3's dispersion, relaxed 32 placings, and has a work of separation of 0.95 J/m² for this one", "Sr₃Ti₂O₇ ends, before relaxing and in one cell of its face, in SrO, TiO₂ at 2.0 Å", "LaSF ends, before relaxing and in one cell of its face, in S, La at 0.8 Å, F₂ at 2.4 Å"], "other_endings": [], "bonding": "shortest distance across 2.88 Å (S–Sr, the film's atom first); contacts within 1.17 times their covalent radii and 0.7 Å of both atoms' shortest: S–Sr 6.6 per nm² at 2.88 Å", "structure": {"cell_A": [[3.896, 0.0, 0.0], [0.0, 3.896, 0.0], [0.0, 0.0, 53.76]], "symbols": "O Sr Ti O O Sr O O O Ti Sr O O Sr Ti O O Sr O O O Ti Sr O S La F F La S S La F F La S S La F F La S", "substrate_atoms": 24, "positions_from_the_learned_potential_A": [[3.89, 3.89, 6.72], [1.96, 1.95, 6.92], [0.01, 0.0, 8.63], [3.89, 1.95, 8.67], [1.95, 3.89, 8.67], [1.95, 1.95, 10.65], [3.89, 3.89, 10.64], [0.0, 1.95, 12.58], [1.95, 0.0, 12.58], [0.0, 0.0, 12.61], [1.95, 1.95, 14.38], [0.0, 0.0, 14.56], [1.95, 1.95, 16.85], [0.0, 0.0, 17.04], [1.95, 1.95, 18.81], [1.95, 3.9, 18.84], [3.9, 1.95, 18.84], [3.89, 3.89, 20.78], [1.95, 1.95, 20.76], [1.95, 0.0, 22.72], [0.0, 1.95, 22.72], [1.93, 1.94, 22.79], [3.88, 3.89, 24.49], [1.95, 1.95, 24.68], [1.94, 1.96, 47.04], [3.89, 0.01, 46.06], [1.95, 0.01, 44.4], [0.0, 1.96, 44.4], [1.94, 1.96, 42.74], [3.89, 0.01, 41.84], [1.95, 1.96, 39.72], [3.89, 0.01, 38.82], [1.95, 0.01, 37.18], [3.89, 1.96, 37.18], [1.95, 1.96, 35.54], [3.89, 0.01, 34.64], [1.95, 1.96, 32.52], [3.9, 0.01, 31.65], [1.95, 0.01, 29.96], [0.0, 1.96, 29.96], [1.95, 1.96, 28.32], [0.0, 0.01, 27.42]], "relaxed_positions_A": [[3.89, 3.89, 6.72], [1.96, 1.95, 6.92], [0.01, 0.0, 8.63], [3.89, 1.95, 8.67], [1.95, 3.89, 8.67], [1.95, 1.95, 10.65], [3.89, 3.89, 10.64], [0.0, 1.95, 12.58], [1.95, 0.0, 12.58], [0.0, 0.0, 12.61], [1.95, 1.95, 14.38], [0.0, 0.0, 14.56], [1.95, 1.95, 16.85], [0.0, 0.0, 17.04], [1.95, 1.95, 18.81], [1.95, 3.9, 18.84], [3.9, 1.95, 18.84], [3.9, 3.9, 20.77], [1.95, 1.95, 20.79], [1.95, 0.0, 22.73], [-0.0, 1.95, 22.73], [1.95, 1.95, 22.78], [3.9, 3.9, 24.46], [1.95, 1.95, 24.72], [1.95, 1.96, 46.88], [3.89, 0.0, 45.9], [1.95, 0.0, 44.24], [0.0, 1.95, 44.23], [1.95, 1.95, 42.58], [3.9, 0.0, 41.68], [1.95, 1.95, 39.56], [3.9, 0.0, 38.66], [1.95, 0.0, 37.02], [3.9, 1.95, 37.02], [1.95, 1.95, 35.37], [3.9, 0.0, 34.47], [1.95, 1.95, 32.36], [3.9, 0.0, 31.46], [1.95, 0.0, 29.81], [0.0, 1.95, 29.81], [1.95, 1.95, 28.15], [0.0, 0.0, 27.34]], "largest_force_eV_per_A": 0.044}, "notes_on_the_results": {"warnings": ["In the slab of LaSF, the elements' potentials have shifted from the bulk's by amounts that differ by 0.35 eV, and their mean places its edges."]}, "run_times": ["structure search with the learned potential PET-MAD and D3 (42 atoms): 68 s on 16 vCPUs (AMD EPYC).", "r²SCAN+rVV10 potentials and edges of a bulk crystal in our DFT code, 2 runs (6 to 12 atoms): 9 s each on 16 vCPUs (AMD EPYC, Intel Xeon).", "HSE06 band edges of a bulk crystal in our DFT code, 2 runs (6 to 12 atoms): 14 to 19 s each on 16 vCPUs (AMD EPYC, Intel Xeon).", "r²SCAN+rVV10 relaxation of a slab in our DFT code, 3 runs (18 to 42 atoms): 29 to 185 s each on 16 vCPUs (Intel Xeon).", "r²SCAN+rVV10 single point of a slab in our DFT code, 3 runs (18 to 42 atoms): 13 to 63 s each on 16 vCPUs (Intel Xeon)."]}